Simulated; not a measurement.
{"title": "Ordered monolayers of R–PO(OH)₂ (R = octadecyl) on bare RuO₂(110)", "method": "Plane-wave PAW DFT in VASP 6.6.1, at 0 K with no vibrations. rev-vdW-DF2 relaxed the structures, and r²SCAN+rVV10, optB88-vdW and BEEF-vdW are single points on those. The three vdW-DFs use VASP's recommended PAW datasets at 500 eV, and r²SCAN+rVV10 harder ones at 600 eV. The single points have real-space projectors, a dipole correction and on a metal a finer mesh of k-points than the relaxations. Smearing is Gaussian, of 0.15 eV on a metal and otherwise 0.03, and energies are extrapolated to none. At each density, rigid molecules with extended chains were packed from random starts, the learned potential PET-MAD-S with D3 relaxed and varied the best of those, and DFT relaxed the lowest few. The free molecule is the lowest of up to four conformers, with its chain extended. A second search on the potential began from the lowest arrangements of the heads and their protons that it had found with ethyl tails.", "known_errors": "This kind of calculation missed our marks against measured monolayers, each of which was compared at its measured density, or else at the one with the lowest energy per molecule. For 33 layers the change of work function was off by 0.5 to 0.6 eV (69 to 87%, by the functional), mostly too negative, which is about as poor as guessing one value. Only 8 of those were measured from a clean face, and there rev-vdW-DF2 was off by 0.4 eV (56%). The tilts of 22 were off by 23° (109%), mostly too large. The thicknesses of 13 were off by 18%, and the densities of 18 by 19%, both mostly too small. The energies are unchecked. A second, harder search of 55 random layers found a packing over 0.1 eV lower for 3 of them, by up to 0.3 eV (16%). It moved their changes of work function, which depend strongly on the packing, by about 0.14 eV (12%) on average, and by up to 1.6 eV. Finer k-points moved 16 layers' energies by at most 0.02 eV (0.3% on average). The layer is a perfect crystal with at most three molecules in its cell, on a flat face. So small a cell can space the heads unevenly, which overstates a layer's crowding. A real layer has disordered chains, domains and pinholes, and may rebuild the face, as thiolates do on Cu, Ag and Au by binding adatoms. The search started from the stated form of the head, with acidic protons free to move, so another form may be lower. No barrier to forming the layer, or to its falling apart, was calculated. The energies leave out the entropy that a gas loses on binding, and any solvent, so they don't by themselves say which density forms. ", "face": {"name": "bare RuO₂(110)", "made": "The slab was cut from the bulk crystal, with 3 trilayers. The lowest is held at the bulk's places. It keeps the lattice constants of r²SCAN+rVV10, and was relaxed again in each layer's own cell.", "caveat": "This slab's lowest state is magnetic in r²SCAN+rVV10, and more weakly so in RPBE, which wasn't checked against a measurement. The values here are with no spin."}, "molecule": {"formula": "C₁₈H₃₉O₃P", "smiles": "OP(=O)(O)CCCCCCCCCCCCCCCCCC", "R": "octadecyl"}, "equation": "R–PO(OH)₂ → RPO₃H* + H*", "notation": "* marks what is on the face, and a negative energy is downhill from the clean face and the gas. The H* is on one of the face's anions. A tilt is from the face's normal, and the thickness runs from the clean face's highest atom to each molecule's highest, both other than H, and is averaged over the cell's molecules. The change of work function is that of the vacuum level over the face, against that under the slab.", "layers": [{"molecules_per_nm²": 5.1, "area_per_molecule_Å²": 19.6, "molecules_in_the_cell": 2, "k_points": "7×7", "energy_of_the_equation_per_molecule_eV": {"rev-vdW-DF2": -3.79, "r²SCAN+rVV10": -3.94, "optB88-vdW": -4.54, "BEEF-vdW": -3.04}, "energy_per_area_in_rev-vdW-DF2_eV_per_nm²": -19.3, "change_of_work_function_eV": {"rev-vdW-DF2": -0.83, "r²SCAN+rVV10": -0.69, "optB88-vdW": -0.81, "BEEF-vdW": -0.73}, "work_function_of_the_clean_slab_eV": {"rev-vdW-DF2": 5.68, "r²SCAN+rVV10": 5.61, "optB88-vdW": 5.75, "BEEF-vdW": 5.78}, "tilt_of_each_tail_degrees": [19, 19], "thickness_Å": 24.2, "gauche_bonds_within_the_cell's_tails": 0, "each_molecule's_bonds_to_the_face_Å": ["none", "O–Ru 2.08, O–Ru 2.09"], "packings_relaxed_with_the_potential": 479, "DFT's_other_packings_above_it_eV_per_molecule": [0.0, 0.04, 0.06], "doubts": ["Some of these results are doubtful; see the notes after them."], "notes_on_the_results": {"doubts": ["Not every molecule has a bond to the face, going by distances.", "Protons moved as it relaxed. In each cell the molecules have given 1 to the face, where by the equation they give 2. The values are of the relaxed structure.", "A run with spin in rev-vdW-DF2, on the relaxations' k-points, kept 1.0 μB a cell, which the values leave out."]}}, {"molecules_per_nm²": 3.4, "area_per_molecule_Å²": 29.4, "molecules_in_the_cell": 2, "k_points": "5×6", "energy_of_the_equation_per_molecule_eV": {"rev-vdW-DF2": -4.43, "r²SCAN+rVV10": -4.72, "optB88-vdW": -5.19, "BEEF-vdW": -3.5}, "energy_per_area_in_rev-vdW-DF2_eV_per_nm²": -15.1, "change_of_work_function_eV": {"rev-vdW-DF2": -0.55, "r²SCAN+rVV10": -0.41, "optB88-vdW": -0.53, "BEEF-vdW": -0.44}, "work_function_of_the_clean_slab_eV": {"rev-vdW-DF2": 5.68, "r²SCAN+rVV10": 5.62, "optB88-vdW": 5.76, "BEEF-vdW": 5.79}, "tilt_of_each_tail_degrees": [54, 53], "thickness_Å": 15.9, "gauche_bonds_within_the_cell's_tails": 0, "each_molecule's_bonds_to_the_face_Å": ["O–Ru 2.02", "O–Ru 2.04, O–Ru 2.08"], "packings_relaxed_with_the_potential": 479, "DFT's_other_packings_above_it_eV_per_molecule": [0.02, 0.03], "doubts": ["Some of these results are doubtful; see the notes after them."], "notes_on_the_results": {"doubts": ["A proton has passed between the cell's heads, which hold 0 and 2 acidic H, so the equation gives only their average form.", "A run with spin in rev-vdW-DF2, on the relaxations' k-points, kept 1.3 μB a cell, which the values leave out."]}}, {"molecules_per_nm²": 2.55, "area_per_molecule_Å²": 39.2, "molecules_in_the_cell": 1, "k_points": "7×7", "energy_of_the_equation_per_molecule_eV": {"rev-vdW-DF2": -4.95, "r²SCAN+rVV10": -5.24, "optB88-vdW": -5.69, "BEEF-vdW": -4.13}, "energy_per_area_in_rev-vdW-DF2_eV_per_nm²": -12.6, "change_of_work_function_eV": {"rev-vdW-DF2": -0.72, "r²SCAN+rVV10": -0.62, "optB88-vdW": -0.71, "BEEF-vdW": -0.62}, "work_function_of_the_clean_slab_eV": {"rev-vdW-DF2": 5.68, "r²SCAN+rVV10": 5.61, "optB88-vdW": 5.75, "BEEF-vdW": 5.78}, "tilt_of_each_tail_degrees": [63], "thickness_Å": 12.5, "gauche_bonds_within_the_cell's_tails": 0, "each_molecule's_bonds_to_the_face_Å": ["O–Ru 2.05, O–Ru 2.12"], "packings_relaxed_with_the_potential": 240, "DFT's_other_packings_above_it_eV_per_molecule": [0.14, 0.23], "doubts": ["Some of these results are doubtful; see the notes after them."], "notes_on_the_results": {"doubts": ["A run with spin in rev-vdW-DF2, on the relaxations' k-points, kept 1.2 μB a cell, which the values leave out."]}}], "between_the_densities": {"molecules_per_nm²_with_the_lowest_energy_per_molecule": {"rev-vdW-DF2": 2.55, "r²SCAN+rVV10": 2.55, "optB88-vdW": 2.55, "BEEF-vdW": 2.55}, "one_density_is_within_0.05_eV_of_the_lowest_in_every_method": true, "energy_of_each_added_molecule_eV": {"from 2.55 to 3.40 per nm²": {"rev-vdW-DF2": -2.9, "r²SCAN+rVV10": -3.2, "optB88-vdW": -3.7, "BEEF-vdW": -1.6}, "from 3.40 to 5.10 per nm²": {"rev-vdW-DF2": -2.5, "r²SCAN+rVV10": -2.4, "optB88-vdW": -3.2, "BEEF-vdW": -2.1}}, "note": "An added molecule's energy is a small difference between two layers, which magnifies their errors several times."}, "structure_of_one_layer": {"molecules_per_nm²": 3.4, "cell_Å": [[-1.595, 8.712, 0.0], [-6.114, -3.485, 0.0], [0.0, 0.0, 54.0]], "atoms_Å": ["O -5.14 3.48 1.00 held", "Ru -0.80 4.36 2.23 held", "Ru -3.85 2.61 2.23 held", "O -4.94 1.02 2.23 held", "O -2.77 4.21 2.23 held", "O -5.14 3.48 3.46 held", "O -3.37 6.09 4.15", "Ru -5.14 3.48 5.40", "Ru -5.63 -0.01 5.37", "O -3.17 3.62 5.40", "O -4.54 1.60 5.39", "O -3.37 6.10 6.62", "O -5.14 3.45 7.34", "Ru -3.36 6.07 8.55", "Ru -3.86 2.57 8.60", "O -4.98 0.98 8.63", "O -2.80 4.18 8.51", "O -5.16 3.50 9.84", "O -2.57 1.74 1.00 held", "Ru -4.34 -0.87 2.23 held", "Ru -1.28 0.87 2.23 held", "O -2.37 -0.73 2.23 held", "O -6.32 -1.02 2.23 held", "O -2.57 1.74 3.46 held", "O -0.80 4.35 4.15", "Ru -2.57 1.74 5.41", "Ru -3.06 -1.75 5.37", "O -0.60 1.88 5.40", "O -1.97 -0.15 5.39", "O -0.79 4.34 6.62", "O -2.59 1.71 7.36", "Ru -0.84 4.35 8.55", "Ru -1.31 0.87 8.59", "O -2.38 -0.76 8.60", "O -6.34 -1.01 8.58", "O -2.58 1.71 9.78", "O 0.00 -0.00 1.00 held", "Ru -3.37 6.10 2.23 held", "Ru -6.42 4.36 2.23 held", "O -1.39 6.24 2.23 held", "O -5.34 5.95 2.23 held", "O 0.00 -0.00 3.46 held", "O -4.35 -0.87 4.14", "Ru -0.00 -0.01 5.40", "Ru -2.08 5.22 5.38", "O -5.74 5.36 5.39", "O -7.11 3.34 5.39", "O -4.34 -0.87 6.62", "O -0.01 0.00 7.33", "Ru -4.36 -0.90 8.55", "Ru -6.41 4.37 8.54", "O -1.39 6.26 8.52", "O -5.32 5.94 8.54", "O 0.01 -0.02 9.82", "O -2.67 0.31 11.87", "P -4.06 -0.39 11.85", "O -4.40 -1.10 10.55", "O -5.15 0.70 12.16", "C -4.04 -1.62 13.15", "C -5.45 -2.08 13.56", "C -5.37 -3.31 14.47", "C -6.71 -3.71 15.07", "C -6.60 -4.93 15.99", "C -7.92 -5.36 16.62", "C -7.81 -6.62 17.47", "C -9.12 -7.02 18.15", "C -9.01 -8.31 18.95", "C -10.31 -8.71 19.65", "C -10.18 -10.02 20.44", "C -11.47 -10.43 21.15", "C -11.34 -11.73 21.94", "C -12.62 -12.13 22.67", "C -12.48 -13.43 23.47", "C -13.76 -13.83 24.20", "C -13.63 -15.14 24.97", "C -14.92 -15.54 25.70", "H -5.94 0.74 11.50", "H -3.45 -2.46 12.73", "H -3.49 -1.21 14.01", "H -5.96 -1.25 14.08", "H -6.05 -2.33 12.67", "H -4.96 -4.16 13.89", "H -4.65 -3.11 15.29", "H -7.14 -2.86 15.64", "H -7.42 -3.92 14.25", "H -6.16 -5.77 15.43", "H -5.87 -4.71 16.80", "H -8.33 -4.52 17.23", "H -8.67 -5.54 15.82", "H -7.03 -6.47 18.25", "H -7.45 -7.45 16.84", "H -9.91 -7.13 17.38", "H -9.46 -6.20 18.81", "H -8.20 -8.22 19.70", "H -8.69 -9.13 18.27", "H -10.62 -7.90 20.33", "H -11.12 -8.81 18.90", "H -9.87 -10.83 19.75", "H -9.37 -9.92 21.18", "H -12.29 -10.53 20.41", "H -11.79 -9.61 21.83", "H -10.51 -11.63 22.67", "H -11.03 -12.54 21.26", "H -12.93 -11.31 23.35", "H -13.44 -12.24 21.94", "H -12.17 -14.24 22.79", "H -11.66 -13.32 24.20", "H -14.59 -13.92 23.47", "H -14.06 -13.02 24.90", "H -13.33 -15.95 24.27", "H -12.81 -15.06 25.70", "H -15.21 -14.79 26.44", "H -15.76 -15.64 24.99", "H -14.81 -16.51 26.22", "O -1.06 4.48 10.62", "P -1.91 5.61 11.35", "O -3.23 5.92 10.58", "O -1.05 6.85 11.58", "C -2.33 4.90 12.96", "C -3.35 3.75 13.00", "C -3.20 2.90 14.28", "C -4.53 2.44 14.90", "C -4.36 1.27 15.87", "C -5.67 0.83 16.52", "C -5.54 -0.45 17.36", "C -6.84 -0.86 18.04", "C -6.71 -2.15 18.86", "C -8.00 -2.56 19.57", "C -7.88 -3.85 20.37", "C -9.16 -4.25 21.09", "C -9.03 -5.55 21.89", "C -10.31 -5.96 22.61", "C -10.17 -7.25 23.41", "C -11.45 -7.66 24.14", "C -11.31 -8.98 24.90", "C -12.59 -9.39 25.64", "H -1.64 8.15 10.67", "H -1.35 4.56 13.36", "H -2.65 5.74 13.60", "H -4.37 4.17 12.93", "H -3.23 3.10 12.11", "H -2.57 2.02 14.05", "H -2.64 3.48 15.04", "H -5.00 3.29 15.42", "H -5.22 2.14 14.09", "H -3.91 0.42 15.32", "H -3.63 1.54 16.66", "H -6.07 1.64 17.15", "H -6.43 0.66 15.73", "H -4.75 -0.30 18.12", "H -5.18 -1.27 16.71", "H -7.63 -0.99 17.28", "H -7.19 -0.04 18.70", "H -5.90 -2.03 19.61", "H -6.38 -2.97 18.20", "H -8.33 -1.74 20.24", "H -8.81 -2.67 18.82", "H -7.56 -4.67 19.70", "H -7.06 -3.74 21.11", "H -9.98 -4.36 20.34", "H -9.48 -3.44 21.76", "H -8.21 -5.44 22.62", "H -8.71 -6.37 21.21", "H -10.63 -5.14 23.29", "H -11.13 -6.07 21.87", "H -9.86 -8.07 22.73", "H -9.35 -7.14 24.15", "H -12.28 -7.74 23.41", "H -11.75 -6.86 24.85", "H -11.02 -9.78 24.20", "H -10.48 -8.90 25.63", "H -12.87 -8.64 26.40", "H -13.44 -9.48 24.94", "H -12.48 -10.36 26.15", "H -5.63 3.26 10.69", "H -2.59 0.99 11.08"]}, "run_times": ["rev-vdW-DF2 relaxation of a molecule in VASP, with the learned potential PET-MAD-S choosing the steps, 3 runs (61 atoms): 573 to 789 s each on 32 vCPUs (AMD EPYC).", "single points of a molecule in VASP, in rev-vdW-DF2, optB88-vdW, BEEF-vdW (61 atoms): 480 s on 32 vCPUs (AMD EPYC).", "single points of a molecule in VASP, in r²SCAN+rVV10 (61 atoms): 666 s on 32 vCPUs (Intel Xeon).", "search over packings with the learned potential PET-MAD-S and D3, 20 runs (62 to 176 atoms): 634 to 3,425 s each on 32 vCPUs (AMD EPYC, Intel Xeon).", "rev-vdW-DF2 relaxation in VASP, with the learned potential PET-MAD-S choosing the steps, 16 runs (54 to 176 atoms): 2,766 to 32,427 s each on 32 vCPUs (AMD EPYC, Intel Xeon).", "rev-vdW-DF2 relaxation in VASP, with the learned potential PET-MAD-S choosing the steps, 4 runs (36 atoms): 2,344 to 2,965 s each on 16 vCPUs (AMD EPYC).", "single points in VASP, in rev-vdW-DF2, optB88-vdW, BEEF-vdW, 5 runs (54 to 176 atoms): 3,774 to 17,298 s each on 32 vCPUs (AMD EPYC, Intel Xeon).", "single points in VASP, in r²SCAN+rVV10, 5 runs (36 to 176 atoms): 4,256 to 12,345 s each on 32 vCPUs (AMD EPYC, Intel Xeon).", "single points in VASP, in rev-vdW-DF2, with spin, 3 runs (97 to 176 atoms): 1,963 to 4,715 s each on 32 vCPUs (AMD EPYC, Intel Xeon).", "single points in VASP, in rev-vdW-DF2, optB88-vdW, BEEF-vdW, 2 runs (36 atoms): 5,122 to 5,223 s each on 16 vCPUs (AMD EPYC, Intel Xeon).", "search over packings with the learned potential PET-MAD-S and D3, 10 runs (49 to 97 atoms): 256 to 651 s each on 16 vCPUs (AMD EPYC, Intel Xeon)."]}